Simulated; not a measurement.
{"formula": "Y2RuAl4Ge2", "space_group": "I4/mmm", "property": "plasma frequency and Fermi velocity", "method": {"name": "r²SCAN", "program": "The DFT code and BoltzTraP2 26.3.1", "known_error": "In our tests on 28 metals, its plasma frequencies missed the measured ones by 13% in the median and were mostly too high, most of all in the magnets Fe and FeSn, at 1.7 and 2.6 times the measured."}, "notes": ["BoltzTraP2 interpolated the bands from 302 irreducible k-points. The sums over the Fermi surface are at 300 K, without spin–orbit coupling. The plasma frequency is Drude's, unscreened. All electrons are taken to have one mean free path λ, which isn't calculated. Correlations that make electrons heavier are left out."], "structure": {"cell": {"a": 4.183, "c": 19.75}, "sites": [["Y", "4e", 0, 0, 0.184], ["Ru", "2a", 0, 0, 0], ["Al", "8g", 0, 0.5, 0.0675], ["Ge", "4e", 0, 0, 0.3355]], "relaxed_in": "r²SCAN", "starting_structure": "a guess, made by putting other elements into another crystal's structure, and relaxing or resizing it with learned potentials"}, "values": {"plasma_frequency_eV": 3.35, "rms_fermi_velocity_1e5_m_per_s": 4.76, "resistivity_times_mean_free_path_1e-16_ohm_m2": 21.6, "lowest_plasma_frequency_eV": 2.75, "highest_plasma_frequency_eV": 3.61, "resistivity_times_mean_free_path_along_best_axis_1e-16_ohm_m2": 18.7, "resistivity_times_mean_free_path_along_worst_axis_1e-16_ohm_m2": 31.4}, "ground_state": {"method": "r²SCAN", "program": "dft", "energy_above_hull_meV_per_atom": 0, "magnetic_order": "none"}, "notes_on_the_results": {"notes": ["The plasma frequency is 3.61 eV in the ab plane and 2.75 along c, with a root mean square of 3.35. On their own k-mesh, these sums have 0.36 states per eV and atom at the Fermi level.", "The resistivity times λ is 18.7 × 10⁻¹⁶ Ω m² in the ab plane and 31.4 along c, with a harmonic mean of 21.6."]}, "run_times": {"this_property": ["r²SCAN single point with band energies (9 atoms, 256 k-points, bands at 60 k-points): 12 s on 4 vCPUs (AMD EPYC).", "r²SCAN single point with band energies, 4 runs (9 atoms, 256 k-points): from 12 s (bands at 157 k-points) to 19 s (bands at 320 k-points) on 16 vCPUs (AMD EPYC), summing to 58 s.", "BoltzTraP2, band interpolation and Boltzmann transport, 3 runs (9 atoms, 5 bands): from 4 s (60 irreducible k-points) to 5 s (302 irreducible k-points) on 4 vCPUs (AMD EPYC), summing to 13 s.", "Together these used 17 vCPU-minutes."]}}